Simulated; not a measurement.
{"formula": "Eu3NbN4", "space_group": "Fmm2", "property": "band gap", "method": {"name": "HSE06, without phonons or spin–orbit coupling", "program": "dft", "known_error": "In our tests HSE06 and r²SCAN disagreed on which magnets are half-metals, as on Co₂MnSi and Co₂FeSi, and we have no test of one spin's gap against measurement."}, "notes": ["HSE06 exaggerates a metal's splitting of the spins, and can make a half-metal of one that really has no such gap, or no moments.", "The calculation keeps the crystal's symmetry, so it could miss a gap that needs orbitals or charges to order, or atoms to pair.", "The remaining notes are on the crystal's structure and ground state.", "r²SCAN can make the volume of a compound of divalent Eu 5% too small.", "r²SCAN can choose the wrong magnetic order in a metal."], "caution": "The crystal's structure or ground state is in some doubt; see the notes after the results.", "values": {"band_gap_eV": 0.0, "gap_of_one_spin_eV": 2.98}, "structure": {"cell": {"a": 7.211, "b": 9.636, "c": 7.218}, "sites": [["Eu", "4a", 0, 0, 0], ["Eu", "8b", 0.25, 0.25, 0.2459], ["Nb", "4a", 0, 0, 0.5419], ["N", "8c", 0, 0.2119, 0.4794], ["N", "8d", 0.205, 0, 0.7133]], "relaxed_in": "r²SCAN", "starting_structure": "a guess, made by putting other elements into another crystal's structure, and relaxing or resizing it with learned potentials"}, "ground_state": {"method": "r²SCAN", "program": "dft", "energy_above_hull_meV_per_atom": 0, "band_gap_eV": 0.0, "magnetic_order": "ferromagnetic"}, "notes_on_the_results": {"notes": ["It is a half-metal in HSE06: the minority spin has a gap of 2.98 eV, with the Fermi level about 2.0 eV above the gap's lower edge.", "In r²SCAN it is a half-metal too.", "The remaining notes are on the crystal's structure and ground state.", "Its Eu has a moment of about 6 μB, which marks it as trivalent, or nearly so. The real trivalent ion has no moment in its ground state, since its orbital moment, which is left out here, cancels its spin. r²SCAN also puts its one empty majority-spin 4f level at or just above the Fermi level, which closes any real gap or makes it far too narrow.", "r²SCAN puts europium's filled 4f states too high, which often closes a gap, and then makes its magnetic order unreliable. In that functional the crystal's electrons nearly fill whole bands, so the real one may well be a semiconductor."]}, "run_times": {"this_property": ["HSE06 single point with band energies, 2 runs (8 atoms, 128 k-points, bands at 5 k-points, spin-polarised): 6.2 to 7.4 min each on 16 vCPUs (Intel Xeon).", "PBEsol+U single point (8 atoms, 16 k-points, spin-polarised): 12 s on 4 vCPUs (Intel Xeon).", "PBEsol+U search for the lowest filling of the orbitals (8 atoms, 16 k-points, spin-polarised, light settings): 46 s on 4 vCPUs (Intel Xeon).", "PBEsol+U single point (8 atoms, 16 k-points, spin-polarised): 8 s on 4 vCPUs (Intel Xeon).", "Together these used 3.7 vCPU-hours."]}}